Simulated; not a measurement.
{"formula": "V3PtBe8", "space_group": "P3m1", "property": "plasma frequency and Fermi velocity", "method": {"name": "r²SCAN", "program": "The DFT code and BoltzTraP2 26.3.1", "known_error": "In our tests on 28 metals, its plasma frequencies missed the measured ones by 13% in the median and were mostly too high, most of all in the magnets Fe and FeSn, at 1.7 and 2.6 times the measured."}, "notes": ["BoltzTraP2 interpolated the bands from 211 irreducible k-points. The sums over the Fermi surface are at 300 K, without spin–orbit coupling. The plasma frequency is Drude's, unscreened. All electrons are taken to have one mean free path λ, which isn't calculated. Correlations that make electrons heavier are left out.", "These are the figures of the magnetic order that is given, and can change much with that order.", "The remaining notes are on the crystal's structure and ground state.", "r²SCAN can give a metal moments that are too large, or that the real one lacks, and can choose the wrong order."], "structure": {"cell": {"a": 4.344, "c": 7.15}, "sites": [["V", "1a", 0, 0, 0], ["V", "1a", 0, 0, 0.3639], ["V", "1b", "1/3", "2/3", 0.4897], ["Pt", "1b", "1/3", "2/3", 0.8606], ["Be", "1c", "2/3", "1/3", 0.4358], ["Be", "1c", "2/3", "1/3", 0.9325], ["Be", "3d", 0.4981, 0.5019, 0.183], ["Be", "3d", 0.836, 0.164, 0.68]], "relaxed_in": "r²SCAN", "starting_structure": "a guess, made by putting other elements into another crystal's structure, and relaxing or resizing it with learned potentials"}, "values": {"plasma_frequency_eV": 1.51, "rms_fermi_velocity_1e5_m_per_s": 1.55, "resistivity_times_mean_free_path_1e-16_ohm_m2": 37.1, "lowest_plasma_frequency_eV": 1.44, "highest_plasma_frequency_eV": 1.55, "resistivity_times_mean_free_path_along_best_axis_1e-16_ohm_m2": 36.9, "resistivity_times_mean_free_path_along_worst_axis_1e-16_ohm_m2": 37.7, "spin_polarisation_of_current_percent": 66}, "ground_state": {"method": "r²SCAN", "program": "dft", "energy_above_hull_meV_per_atom": 0, "magnetic_order": "ferrimagnetic"}, "notes_on_the_results": {"notes": ["The plasma frequency is 1.55 eV in the ab plane and 1.44 along c, with a root mean square of 1.51.", "The resistivity times λ is 36.9 × 10⁻¹⁶ Ω m² in the ab plane and 37.7 along c, with a harmonic mean of 37.1.", "The mean plasma frequency is 1.38 eV for the majority spin and 0.62 eV for the minority spin, which add in squares. In these sums the two spins have 0.31 and 0.05 states per eV and atom, with root-mean-square velocities of 1.52 and 1.76 × 10⁵ m/s. With one relaxation time, the current's spin polarisation is 66%, in favour of the majority spin."]}, "run_times": {"this_property": ["r²SCAN single point with band energies, 3 runs (12 atoms, 972 k-points, spin-polarised): from 13 s (bands at 211 k-points) to 53 s (bands at 320 k-points) on 16 vCPUs, summing to 86 s.", "BoltzTraP2, band interpolation and Boltzmann transport, 2 runs (12 atoms, 9 bands): 6 s (82 irreducible k-points) and 7 s (211 irreducible k-points) on 4 vCPUs (Intel Xeon).", "Together these used 24 vCPU-minutes."]}}